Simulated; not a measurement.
{"formula": "Sn7Te10", "space_group": "R-3m", "property": "Bader charges", "method": {"name": "r²SCAN+rVV10, with Bader's analysis of the density", "program": "our DFT code", "known_error": "In our tests on over 100 crystals, our DFT code's and VASP's mean charges of an element differed by 0.01 e in the median, and by about 0.3 e at most, in perchlorates, where our DFT code's match a calculation with all the electrons."}, "notes": ["Sites are numbered by element in the order of the structure's list, and are given only where an element's atoms differ by 0.05 e or more.", "A Bader charge is not an oxidation state: in a salt it's usually smaller, and in an alloy it also counts how the atoms share the space.", "Our own script averages the atoms' charges, and gives any maximum of the density on a bond between two like atoms of a non-metal or metalloid to those atoms.", "Electrons between the atoms, as in an electride, count as an atom's unless the density has a maximum there.", "The values leave out spin–orbit coupling."], "structure": {"cell": {"a": 4.272, "c": 102.278}, "sites": [["Sn", "3a", 0, 0, 0], ["Sn", "6c", 0, 0, 0.2346], ["Sn", "6c", 0, 0, 0.2955], ["Sn", "6c", 0, 0, 0.4699], ["Te", "6c", 0, 0, 0.0538], ["Te", "6c", 0, 0, 0.1177], ["Te", "6c", 0, 0, 0.1807], ["Te", "6c", 0, 0, 0.3512], ["Te", "6c", 0, 0, 0.416]], "relaxed_in": "r²SCAN+rVV10", "starting_structure": "a guess, made by putting other elements into another crystal's structure, and relaxing or resizing it with learned potentials"}, "values": {"mean_charges_e": {"Sn": 0.71, "Te": -0.5}, "charges_of_unlike_sites_e": {"Te1": -0.47, "Te2": -0.56, "Te3": -0.44, "Te4": -0.58, "Te5": -0.44}, "mean_basin_volumes_Å3": {"Sn": 23.6, "Te": 37.4}}, "ground_state": {"method": "r²SCAN+rVV10", "program": "our DFT code", "energy_above_hull_meV_per_atom": 2, "magnetic_order": "none"}, "run_times": {"this_property": ["Our DFT code, r²SCAN+rVV10 single point with Bader charges (17 atoms, 196 k-points): 24 s on 16 vCPUs (AMD EPYC)."]}}